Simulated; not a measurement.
{"material": "I4/mmm Ba₂SnO₄(001) on Fm-3m GeTe(100)", "family": "junctions of semiconductors and insulators", "design": {"substrate": "GeTe Fm-3m", "film": "Ba2SnO4", "fit": 1}, "method": "One abrupt interface between two stoichiometric slabs in vacuum, at 0 K, with the film strained to the substrate. Indices are on the axes of each space group's standard setting. Each crystal was relaxed beforehand in r²SCAN+rVV10 in VASP. The learned potential PET-MAD ranked its faces and endings, and with D3 chose the arrangement, and but for magnetic metals and some other magnets set the film's thinning and inner displacements and each slab's far face, which DFT holds as they are. r²SCAN+rVV10 in our DFT code (PAW, 480 eV, dipole correction) relaxed up to 6 Å on each side of the interface, and the same atoms of each slab alone, for up to three pairs of endings. The values are those of the pair with the highest work of separation less the cost of its two cuts, which is the potential's less what the bare slabs gain in DFT. Band edges are those of the unstrained bulk crystals in HSE06, plus any spin–orbit shift from r²SCAN in VASP, lined up by the atoms' potentials in each slab's middle, and followed to the interface along any field there.", "check_against_measurements": {"summary": "The valence offsets were compared with published measurements on 103 pairs, whatever face was measured, and the conduction offsets on 40, many of them derived from measured gaps. They were 0.91 and 0.93 eV off (root mean square). Half of the valence offsets were within 0.38 eV, but 19 missed by over 1 eV, and the worst by 3.9 eV. Sorted afterwards, those with a face that is said to be made neutral by a partly filled plane, or with a warning of a field, did no better than predicting no change, and those with a gap of over 6 eV were about 1.2 eV off. The work and the dipole are unchecked. About a fifth of the library was added after this comparison: most of its magnets, ordered alloys and semimetals, every crystal of over 24 atoms, and those with Pr, Nd or a noble gas.", "properties": {"valence offset": {"bar": "missed, with a mean error in a change of 0.92 eV, against a bar of 0.35 and 1.76 for predicting no change", "least_change_taken_as_resolved": "0.95 eV"}, "conduction offset": {"bar": "missed, with a mean error in a change of 0.70 eV, against a bar of 0.35 and 1.42 for predicting no change", "least_change_taken_as_resolved": "0.95 eV"}}}, "known_limit": "Our DFT code often warns that a k-mesh, which is shifted off Γ, lacks the crystal's symmetry. For 107 bulk crystals with that warning, the HSE06 gaps were within 0.1 eV of VASP's. Its effect on the slabs is untested.", "warnings": ["Spin–orbit coupling may close or invert GeTe's gap, which these edges don't allow for, so they may be out by a few tenths of an eV.", "Nothing tests how far the two crystals would react in time, or whether this interface could be grown. Other faces, endings or oxygen contents can give very different values."], "caution": "Some of these results are doubtful; see the notes after them.", "substrate": {"formula": "GeTe", "space_group": "Fm-3m", "lattice_lengths_A": [5.945, 5.945, 5.945], "face": "(100)", "cells_in_the_ending": 1, "outer_planes_before_relaxing": "GeTe, GeTe at 3.0 Å", "on_the_relaxed_bare_face": "each element's outermost atom lies at a depth of 0.0 Å for Te and 0.2 Å for Ge", "hse06_gap_eV": 0.28, "r2scan_rvv10_gap_without_spin_orbit_coupling_eV": 0.12, "spin_orbit_coupling_included": true, "bare_ionisation_energy_eV": 4.28, "bare_electron_affinity_eV": 4.0}, "film": {"formula": "Ba2SnO4", "space_group": "I4/mmm", "lattice_lengths_A": [4.144, 4.144, 13.277], "face": "(001)", "cells_in_the_ending": 1, "outer_planes_before_relaxing": "BaO, SnO₂ at 2.1 Å", "on_the_relaxed_bare_face": "each element's outermost atom lies at a depth of 0.0 Å for O, 0.1 Å for Ba and 2.0 Å for Sn", "note": "The lattice lengths are the unstrained crystal's, and the bare levels the strained film's.", "hse06_gap_eV": 4.42, "r2scan_rvv10_gap_without_spin_orbit_coupling_eV": 3.47, "spin_orbit_coupling_included": true, "bare_ionisation_energy_eV": 4.93, "bare_electron_affinity_eV": 0.51}, "fit": "1 cell of Ba₂SnO₄(001) on 1 of GeTe(100), with [100] along [011], in 17.7 Å² and 37 atoms; the film is strained by +1.4% and +1.4% in the plane and −0.8% along its normal", "values": {"valence_offset_eV": -4.41, "conduction_offset_eV": -0.27, "work_of_separation_J_per_m2": 0.59, "shortest_distance_across_A": 2.06, "interface_dipole_eV": -3.76, "alignment": "staggered (type II), with the lower conduction edge in Ba₂SnO₄ and the higher valence edge in GeTe"}, "standard_errors": {"valence_offset_eV": 0.2, "conduction_offset_eV": 0.2, "interface_dipole_eV": 0.2}, "definitions": {"valence_offset_eV": "The film's valence edge less the substrate's.", "conduction_offset_eV": "The film's conduction edge less the substrate's.", "work_of_separation_J_per_m2": "The energy to part the interface into two relaxed slabs, with the film still strained.", "shortest_distance_across_A": "The shortest distance between an atom of the substrate and one of the film.", "interface_dipole_eV": "How far joining raises the film's levels against the substrate's, from where a common vacuum level puts them.", "standard_errors": "Rough allowances for tied endings, a field in a slab, charge in r²SCAN's bands or a semimetal's gap on the k-mesh. They aren't statistical, and leave out the method's own error."}, "search": ["the learned potential PET-MAD, with D3's dispersion, relaxed 32 placings, and has a work of separation of 0.82 J/m² for this one", "GeTe ends, before relaxing and in one cell of its face, in GeTe, GeTe at 3.0 Å", "Ba₂SnO₄ ends, before relaxing and in one cell of its face, in BaO, SnO₂ at 2.1 Å"], "other_endings": [], "bonding": "shortest distance across 2.06 Å (O–Ge, the film's atom first); contacts within 1.17 times their covalent radii and 0.7 Å of both atoms' shortest: O–Ge 5.7 per nm² at 2.06 Å, Ba–Te 5.7 per nm² at 3.37 Å", "structure": {"cell_A": [[4.204, 0.0, 0.0], [0.0, 4.204, 0.0], [0.0, 0.0, 56.0]], "symbols": "Ge Te Ge Te Ge Te Ge Te Ge Te Ge Te Ge Te Ge Te O Ba Sn O O Ba O O Ba Sn O O Ba O O Ba Sn O O Ba O", "substrate_atoms": 16, "positions_from_the_learned_potential_A": [[2.1, 2.27, 7.66], [0.0, 4.08, 7.49], [4.2, 0.09, 10.33], [2.1, 2.0, 10.45], [2.1, 2.1, 13.47], [0.0, 0.0, 13.47], [0.0, 0.0, 16.44], [2.1, 2.1, 16.44], [2.1, 2.1, 19.41], [0.0, 0.0, 19.41], [0.0, 0.0, 22.39], [2.1, 2.1, 22.39], [2.11, 2.35, 25.31], [0.0, 4.18, 25.33], [0.0, 3.25, 29.33], [2.11, 1.86, 28.23], [0.0, 2.69, 48.51], [2.11, 0.58, 48.39], [0.0, 2.68, 46.48], [0.01, 0.58, 46.48], [2.11, 2.68, 46.48], [2.1, 0.58, 44.56], [0.01, 2.69, 44.43], [2.11, 0.58, 41.97], [0.01, 2.68, 41.83], [2.11, 0.58, 39.91], [2.11, 2.68, 39.91], [0.01, 0.58, 39.91], [0.01, 2.68, 37.99], [2.11, 0.58, 37.85], [0.0, 2.67, 35.35], [2.11, 0.58, 35.28], [0.0, 2.68, 33.32], [0.0, 0.57, 33.26], [2.1, 2.68, 33.26], [2.1, 0.64, 31.39], [0.0, 2.58, 31.2]], "relaxed_positions_A": [[2.1, 2.27, 7.66], [0.0, 4.08, 7.49], [4.2, 0.09, 10.33], [2.1, 2.0, 10.45], [2.1, 2.1, 13.47], [0.0, 0.0, 13.47], [0.0, 0.0, 16.44], [2.1, 2.1, 16.44], [2.1, 2.1, 19.41], [0.0, 0.0, 19.41], [0.0, 0.0, 22.39], [2.1, 2.1, 22.39], [2.1, 2.34, 25.18], [0.0, 4.23, 25.33], [0.0, 3.26, 29.37], [2.1, 1.88, 28.28], [0.0, 2.65, 48.54], [2.11, 0.54, 48.42], [0.0, 2.65, 46.51], [0.0, 0.54, 46.51], [2.1, 2.64, 46.51], [2.1, 0.54, 44.59], [0.0, 2.65, 44.46], [2.11, 0.54, 42.0], [0.0, 2.64, 41.86], [2.11, 0.54, 39.94], [2.11, 2.64, 39.94], [0.0, 0.54, 39.94], [0.0, 2.64, 38.02], [2.11, 0.54, 37.88], [0.0, 2.63, 35.41], [2.11, 0.54, 35.27], [0.0, 2.64, 33.37], [0.0, 0.53, 33.36], [2.1, 2.64, 33.35], [2.1, 0.62, 31.4], [0.0, 2.53, 31.31]], "largest_force_eV_per_A": 0.035}, "notes_on_the_results": {"warnings": ["The slab of Ba₂SnO₄ carries a field, by which its levels are put 0.15 eV lower at the interface than in its middle. The values are less sure for that.", "In r²SCAN's narrower gaps the two crystals' bands overlap, so charge that passes between them may make the offsets too small.", "The joined cell has rearranged, moving an atom of Ge in GeTe by 1.4 Å, and another search could end elsewhere."]}, "run_times": ["structure search with the learned potential PET-MAD and D3 (37 atoms): 94 s on 16 vCPUs (Intel Xeon).", "r²SCAN+rVV10 potentials and edges of a bulk crystal in our DFT code, 2 runs (2 to 7 atoms): 3 to 5 s each on 16 vCPUs (AMD EPYC).", "HSE06 band edges of a bulk crystal in our DFT code, 2 runs (2 to 7 atoms): 5 to 8 s each on 16 vCPUs (AMD EPYC, Intel Xeon).", "r²SCAN+rVV10 relaxation of a slab in our DFT code (37 atoms): 147 s on 16 vCPUs (AMD EPYC).", "r²SCAN+rVV10 single point of a slab in our DFT code, 3 runs (16 to 37 atoms): 13 to 105 s each on 16 vCPUs (Intel Xeon).", "r²SCAN+rVV10 relaxation of a slab in our DFT code, 2 runs (16 to 21 atoms): 29 to 33 s each on 16 vCPUs (AMD EPYC)."]}